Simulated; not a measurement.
{"formula": "TaSeAt", "space_group": "F-43m", "property": "Bader charges", "method": {"name": "r²SCAN+rVV10, with Bader's analysis of the density", "program": "our DFT code", "known_error": "In our tests on over 100 crystals, our DFT code's and VASP's mean charges of an element differed by 0.01 e in the median, and by about 0.3 e at most, in perchlorates, where our DFT code's match a calculation with all the electrons."}, "notes": ["A Bader charge is not an oxidation state: in a salt it's usually smaller, and in an alloy it also counts how the atoms share the space.", "Our own script averages the atoms' charges, and gives any maximum of the density on a bond between two like atoms of a non-metal or metalloid to those atoms.", "Electrons between the atoms, as in an electride, count as an atom's unless the density has a maximum there.", "The values leave out spin–orbit coupling.", "The remaining notes are on the crystal's structure and ground state.", "Nearly all the compounds of At from which the hull is built are copies of like elements' compounds, so a missing competing phase is likelier than usual.", "Spin–orbit coupling, left out unless a result names it, is strong in At. In our r²SCAN tests it raised four astatides' formation energies by 0.2 eV per At atom, lowered KAtF₄'s by as much, and narrowed the astatides' gaps by up to 0.9 eV.", "r²SCAN+rVV10 can give a metal moments that are too large, or that the real one lacks, and can choose the wrong order."], "caution": "The crystal's structure or ground state is in some doubt; see the notes after the results.", "structure": {"cell": {"a": 10.95}, "sites": [["Ta", "16e", 0.0952, 0.0952, 0.0952], ["Se", "16e", 0.8687, 0.8687, 0.8687], ["At", "16e", 0.3744, 0.3744, 0.3744]], "relaxed_in": "r²SCAN+rVV10", "starting_structure": "a guess, made by putting other elements into another crystal's structure, with its cell estimated from like compounds, by learned potentials and a fit to DFT's volumes"}, "values": {"mean_charges_e": {"Ta": 1.3, "Se": -0.87, "At": -0.43}, "mean_basin_volumes_Å3": {"Ta": 15.5, "Se": 28.7, "At": 37.8}}, "ground_state": {"method": "r²SCAN+rVV10", "program": "our DFT code", "energy_above_hull_meV_per_atom": 0, "magnetic_order": "antiferromagnetic", "kind_of_order_is_decided_in_this_method": false}, "notes_on_the_results": {"notes": ["The remaining notes are on the crystal's structure and ground state.", "The magnetic order is undecided, since the lowest states are too close to rank with confidence.", "In its magnetic order, a distortion strains the crystal by up to 0.5% and shifts atoms by up to 0.04 Å, which is averaged out in the structure that is given.", "Spin–orbit coupling takes the ground state's density of states at the Fermi level from 0.64 to 0.49 per eV per atom."]}, "run_times": {"this_property": ["Our DFT code, r²SCAN+rVV10 single point with Bader charges (24 atoms, 216 k-points, spin-polarised): 3.4 min on 16 vCPUs (Intel Xeon)."]}}